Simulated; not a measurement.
{"formula": "Sc2Cl3", "space_group": "C2/m", "property": "band gap", "method": {"name": "HSE06, without phonons or spin–orbit coupling, but for the values that name the coupling", "program": "dft", "known_error": "In our tests on 150 semiconductors to which it gave 1 to 4 eV, HSE06 missed the measured gap by 0.3 eV on average, and was up to about 1 eV too narrow in ionic ones."}, "notes": ["HSE06's band edges were sought on its k-mesh, at points where the ground state's bands lie at or near their edges, and where its own levels pointed to a narrower gap. So a place that symmetry doesn't fix is usually taken from those bands, and is only rough.", "Coordinates of k are in the reciprocal axes of the conventional cell."], "caution": "The crystal's structure or ground state is in some doubt; see the notes after the results.", "values": {"band_gap_eV": 1.21, "gap_type": "indirect", "valence_top_at": "Γ", "conduction_bottom_at": "near k = (0.08, 0.45, −0.5)", "least_direct_gap_eV": 1.26, "least_direct_gap_at": "Γ", "band_gap_with_spin_orbit_eV": 1.21}, "structure": {"cell": {"a": 15.351, "b": 3.521, "c": 9.253, "beta": 108.4}, "sites": [["Sc", "4i", 0.087, 0, 0.4607], ["Sc", "4i", 0.4163, 0, 0.2406], ["Cl", "4i", 0.141, 0, 0.9581], ["Cl", "4i", 0.2964, 0, 0.3735], ["Cl", "4i", 0.4194, 0, 0.7493]], "relaxed_in": "r²SCAN+rVV10", "starting_structure": "a guess, made by putting other elements into another crystal's structure, and relaxing or resizing it with learned potentials"}, "ground_state": {"method": "r²SCAN+rVV10", "program": "dft", "energy_above_hull_meV_per_atom": 0, "band_gap_eV": 0.75, "magnetic_order": "none"}, "notes_on_the_results": {"notes": ["Spin–orbit coupling doesn't change the gap in r²SCAN on this structure, and so is taken not to change HSE06's.", "The remaining notes are on the crystal's structure and ground state.", "The crystal's relaxation moved far from the starting structure."]}, "run_times": {"this_property": ["HSE06 single point with band energies (10 atoms, 60 k-points, bands at 5 k-points): 32 s on 16 vCPUs (Intel Xeon).", "r²SCAN single point, 2 runs (10 atoms): 11 s (60 k-points) and 27 s (180 k-points) on 4 vCPUs (Intel Xeon).", "r²SCAN single point with band energies (10 atoms, 108 k-points, bands at 139 k-points): 12 s on 16 vCPUs (Intel Xeon).", "r²SCAN single point with band energies (10 atoms, 108 k-points, bands at 34 k-points): 18 s on 4 vCPUs (Intel Xeon).", "r²SCAN+SOC single point with band energies (10 atoms, 60 k-points, with a search for the band edges over many further k-points): 24 s on 16 vCPUs (Intel Xeon).", "Together these used 22 vCPU-minutes.", "Of these, the runs added for a study of the band edges with spin–orbit coupling (methods run: r²SCAN, r²SCAN+SOC) used 13 vCPU-minutes.", "A calculation may also rest on runs that weren't added for it."]}}